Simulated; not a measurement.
{"material": "P-3m1 Ge₂Sb₂Te₅(0001) on P6₃/m Sr₃GaN₃(0001)", "family": "junctions of semiconductors and insulators", "design": {"substrate": "Sr3GaN3", "film": "Ge2Sb2Te5", "fit": 1}, "method": "One abrupt interface between two stoichiometric slabs in vacuum, at 0 K, with the film strained to the substrate. Indices are on the axes of each space group's standard setting. Each crystal was relaxed beforehand in r²SCAN+rVV10 in VASP. The learned potential PET-MAD ranked its faces and endings, and with D3 chose the arrangement, and but for magnetic metals and some other magnets set the film's thinning and inner displacements and each slab's far face, which DFT holds as they are. r²SCAN+rVV10 in our DFT code (PAW, 480 eV, dipole correction) relaxed up to 6 Å on each side of the interface, and the same atoms of each slab alone, for up to three pairs of endings. The values are those of the pair with the highest work of separation less the cost of its two cuts, which is the potential's less what the bare slabs gain in DFT. Band edges are those of the unstrained bulk crystals in HSE06, plus any spin–orbit shift from r²SCAN in VASP, lined up by the atoms' potentials in each slab's middle, and followed to the interface along any field there.", "check_against_measurements": {"summary": "The valence offsets were compared with published measurements on 103 pairs, whatever face was measured, and the conduction offsets on 40, many of them derived from measured gaps. They were 0.91 and 0.93 eV off (root mean square). Half of the valence offsets were within 0.38 eV, but 19 missed by over 1 eV, and the worst by 3.9 eV. Sorted afterwards, those with a face that is said to be made neutral by a partly filled plane, or with a warning of a field, did no better than predicting no change, and those with a gap of over 6 eV were about 1.2 eV off. The work and the dipole are unchecked. About a fifth of the library was added after this comparison: most of its magnets, ordered alloys and semimetals, every crystal of over 24 atoms, and those with Pr, Nd or a noble gas.", "properties": {"valence offset": {"bar": "missed, with a mean error in a change of 0.92 eV, against a bar of 0.35 and 1.76 for predicting no change", "least_change_taken_as_resolved": "0.95 eV"}, "conduction offset": {"bar": "missed, with a mean error in a change of 0.70 eV, against a bar of 0.35 and 1.42 for predicting no change", "least_change_taken_as_resolved": "0.95 eV"}}}, "warnings": ["Spin–orbit coupling may close or invert Ge₂Sb₂Te₅'s gap, which these edges don't allow for, so they may be out by a few tenths of an eV.", "Ge₂Sb₂Te₅ is a small ordered cell, which stands for a crystal whose mixed atoms are usually disordered. Its gap and band edges may differ from a random one's by a few tenths of an eV.", "Nothing tests how far the two crystals would react in time, or whether this interface could be grown. Other faces, endings or oxygen contents can give very different values."], "caution": "Some of these results are doubtful; see the notes after them.", "substrate": {"formula": "Sr3GaN3", "space_group": "P6_3/m", "lattice_lengths_A": [7.549, 7.549, 5.401], "face": "(0001)", "cells_in_the_ending": 1, "outer_planes_before_relaxing": "Sr₃GaN₃, Sr₃GaN₃ at 2.7 Å", "on_the_relaxed_bare_face": "each element's outermost atom lies at a depth of 0.0 Å for Ga, 0.1 Å for Sr and 0.2 Å for N", "hse06_gap_eV": 1.42, "r2scan_rvv10_gap_without_spin_orbit_coupling_eV": 0.83, "spin_orbit_coupling_included": true, "bare_ionisation_energy_eV": 4.11, "bare_electron_affinity_eV": 2.69}, "film": {"formula": "Ge2Sb2Te5", "space_group": "P-3m1", "lattice_lengths_A": [4.243, 4.243, 17.33], "face": "(0001)", "cells_in_the_ending": 1, "outer_planes_before_relaxing": "Te, Sb at 1.7 Å", "on_the_relaxed_bare_face": "each element's outermost atom lies at a depth of 0.0 Å for Te, 1.7 Å for Sb and 5.2 Å for Ge", "note": "The lattice lengths are the unstrained crystal's, and the bare levels the strained film's.", "hse06_gap_eV": 0.33, "r2scan_rvv10_gap_without_spin_orbit_coupling_eV": 0.37, "spin_orbit_coupling_included": true, "bare_ionisation_energy_eV": 4.78, "bare_electron_affinity_eV": 4.45}, "fit": "3 cells of Ge₂Sb₂Te₅(0001) on 1 of Sr₃GaN₃(0001), with [01-10] along [11-20], in 49.3 Å² and 117 atoms; the film is strained by +2.7% and +2.7% in the plane and −2.6% along its normal", "values": {"valence_offset_eV": 0.37, "conduction_offset_eV": -0.72, "work_of_separation_J_per_m2": 0.56, "shortest_distance_across_A": 2.97, "interface_dipole_eV": 1.04, "alignment": "straddling (type I), with the lower conduction edge in Ge₂Sb₂Te₅ and the higher valence edge in Ge₂Sb₂Te₅"}, "standard_errors": {}, "definitions": {"valence_offset_eV": "The film's valence edge less the substrate's.", "conduction_offset_eV": "The film's conduction edge less the substrate's.", "work_of_separation_J_per_m2": "The energy to part the interface into two relaxed slabs, with the film still strained.", "shortest_distance_across_A": "The shortest distance between an atom of the substrate and one of the film.", "interface_dipole_eV": "How far joining raises the film's levels against the substrate's, from where a common vacuum level puts them."}, "search": ["the learned potential PET-MAD, with D3's dispersion, relaxed 32 placings, and has a work of separation of 0.68 J/m² for this one", "Sr₃GaN₃ ends, before relaxing and in one cell of its face, in Sr₃GaN₃, Sr₃GaN₃ at 2.7 Å", "Ge₂Sb₂Te₅ ends, before relaxing and in one cell of its face, in Te, Sb at 1.7 Å"], "other_endings": [], "bonding": "shortest distance across 2.97 Å (Te–Ga, the film's atom first); contacts within 1.17 times their covalent radii and 0.7 Å of both atoms' shortest: Te–Ga 2.0 per nm² at 2.97 Å, Te–Sr 12.2 per nm² at 3.62–3.73 Å", "structure": {"cell_A": [[7.549, 0.0, 0.0], [-3.774, 6.537, 0.0], [0.0, 0.0, 69.12]], "symbols": "Sr Sr Sr Ga N N N Sr Sr Sr Ga N N N Sr Sr Sr Ga N N N Sr Sr Sr Ga N N N Sr Sr Sr Ga N N N Sr Sr Sr Ga N N N Sr Sr Sr Ga N N N Sr Sr Sr Ga N N N Sr Sr Sr Ga N N N Te Sb Te Ge Te Ge Te Sb Te Te Sb Te Ge Te Ge Te Sb Te Te Sb Te Ge Te Ge Te Sb Te Te Sb Te Ge Te Ge Te Sb Te Te Sb Te Ge Te Ge Te Sb Te Te Sb Te Ge Te Ge Te Sb Te", "substrate_atoms": 63, "positions_from_the_learned_potential_A": [[-2.22, 4.7, 7.03], [1.41, 6.11, 7.03], [0.81, 2.26, 7.03], [3.77, 2.18, 6.88], [2.89, 3.89, 7.05], [5.69, 2.08, 7.05], [2.72, 0.56, 7.05], [5.91, 1.87, 9.68], [2.44, 0.48, 9.68], [2.97, 4.19, 9.68], [-0.0, 4.36, 9.65], [0.78, 2.62, 9.66], [-1.9, 4.55, 9.66], [1.12, 5.91, 9.66], [-2.15, 4.68, 12.37], [1.35, 6.06, 12.37], [0.8, 2.34, 12.37], [3.77, 2.18, 12.37], [2.97, 3.91, 12.37], [5.68, 2.01, 12.37], [2.68, 0.62, 12.37], [5.92, 1.86, 15.07], [2.42, 0.48, 15.07], [2.98, 4.2, 15.07], [-0.0, 4.36, 15.07], [0.8, 2.62, 15.07], [-1.9, 4.53, 15.07], [1.1, 5.92, 15.07], [-2.15, 4.68, 17.77], [1.35, 6.06, 17.77], [0.8, 2.34, 17.77], [3.77, 2.18, 17.77], [2.97, 3.91, 17.77], [5.68, 2.01, 17.77], [2.68, 0.62, 17.77], [5.92, 1.86, 20.48], [2.42, 0.48, 20.48], [2.98, 4.2, 20.48], [-0.0, 4.36, 20.48], [0.8, 2.62, 20.48], [-1.9, 4.53, 20.48], [1.1, 5.92, 20.48], [-2.15, 4.68, 23.18], [1.35, 6.06, 23.18], [0.8, 2.34, 23.18], [3.77, 2.18, 23.18], [2.97, 3.91, 23.18], [5.68, 2.01, 23.18], [2.68, 0.62, 23.18], [5.92, 1.85, 25.88], [2.42, 0.48, 25.88], [2.98, 4.2, 25.88], [-0.0, 4.36, 25.89], [0.79, 2.62, 25.87], [-1.9, 4.54, 25.87], [1.11, 5.91, 25.87], [-2.2, 4.71, 28.62], [1.41, 6.08, 28.62], [0.79, 2.27, 28.62], [3.78, 2.17, 28.52], [2.92, 3.88, 28.43], [5.69, 2.06, 28.43], [2.72, 0.57, 28.43], [6.27, 2.17, 62.24], [1.24, 2.18, 60.59], [3.76, 6.53, 58.62], [6.27, 2.18, 56.99], [1.24, 2.17, 55.3], [3.76, 6.53, 53.61], [6.28, 2.17, 51.99], [1.24, 2.18, 50.01], [3.76, 6.53, 48.36], [6.27, 2.17, 45.35], [1.23, 2.17, 43.7], [3.76, 6.53, 41.72], [6.27, 2.18, 40.1], [1.24, 2.17, 38.42], [3.76, 6.53, 36.73], [6.23, 2.16, 35.05], [1.27, 2.16, 33.13], [3.76, 6.53, 31.4], [2.5, 4.35, 62.24], [5.01, 4.36, 60.59], [3.76, 2.17, 58.62], [2.49, 4.35, 56.99], [5.02, 4.35, 55.3], [3.76, 2.18, 53.61], [2.5, 4.35, 51.99], [5.02, 4.36, 50.01], [3.76, 2.17, 48.36], [2.5, 4.35, 45.35], [5.01, 4.35, 43.7], [3.76, 2.17, 41.72], [2.49, 4.35, 40.1], [5.02, 4.35, 38.42], [3.76, 2.18, 36.73], [2.53, 4.31, 35.06], [4.99, 4.34, 33.14], [3.76, 2.18, 31.51], [-1.28, 6.53, 62.24], [1.24, 6.54, 60.59], [-0.02, 4.35, 58.62], [-1.28, 6.53, 56.99], [1.24, 6.53, 55.3], [-0.02, 4.36, 53.61], [-1.27, 6.53, 51.99], [1.24, 6.54, 50.01], [-0.01, 4.35, 48.36], [-1.28, 6.53, 45.35], [1.23, 6.53, 43.7], [-0.02, 4.35, 41.72], [-1.28, 6.53, 40.1], [1.24, 6.53, 38.42], [-0.02, 4.36, 36.73], [2.52, 0.04, 35.05], [5.02, 0.03, 33.14], [-0.01, 4.35, 31.41]], "relaxed_positions_A": [[-2.22, 4.7, 7.03], [1.41, 6.11, 7.03], [0.81, 2.26, 7.03], [3.77, 2.18, 6.88], [2.89, 3.89, 7.05], [5.69, 2.08, 7.05], [2.72, 0.56, 7.05], [5.91, 1.87, 9.68], [2.44, 0.48, 9.68], [2.97, 4.19, 9.68], [-0.0, 4.36, 9.65], [0.78, 2.62, 9.66], [-1.9, 4.55, 9.66], [1.12, 5.91, 9.66], [-2.15, 4.68, 12.37], [1.35, 6.06, 12.37], [0.8, 2.34, 12.37], [3.77, 2.18, 12.37], [2.97, 3.91, 12.37], [5.68, 2.01, 12.37], [2.68, 0.62, 12.37], [5.92, 1.86, 15.07], [2.42, 0.48, 15.07], [2.98, 4.2, 15.07], [0.0, 4.36, 15.07], [0.8, 2.62, 15.07], [-1.9, 4.53, 15.07], [1.1, 5.92, 15.07], [-2.15, 4.68, 17.77], [1.35, 6.06, 17.77], [0.8, 2.34, 17.77], [3.77, 2.18, 17.77], [2.97, 3.91, 17.77], [5.68, 2.01, 17.77], [2.68, 0.62, 17.77], [5.92, 1.86, 20.48], [2.42, 0.48, 20.48], [2.98, 4.2, 20.48], [0.0, 4.36, 20.48], [0.8, 2.62, 20.48], [-1.9, 4.53, 20.48], [1.1, 5.92, 20.48], [-2.15, 4.68, 23.18], [1.35, 6.06, 23.18], [0.8, 2.34, 23.18], [3.77, 2.18, 23.18], [2.97, 3.91, 23.18], [5.68, 2.01, 23.18], [2.68, 0.62, 23.18], [5.92, 1.87, 25.86], [2.43, 0.48, 25.86], [2.97, 4.19, 25.86], [-0.0, 4.36, 25.91], [0.79, 2.62, 25.88], [-1.9, 4.54, 25.89], [1.11, 5.91, 25.88], [-2.2, 4.71, 28.58], [1.41, 6.08, 28.58], [0.79, 2.27, 28.58], [3.77, 2.17, 28.51], [2.91, 3.88, 28.43], [5.68, 2.07, 28.43], [2.73, 0.58, 28.43], [6.28, 2.18, 62.25], [1.24, 2.19, 60.6], [3.77, 6.54, 58.64], [6.28, 2.18, 57.01], [1.25, 2.18, 55.32], [3.76, 6.54, 53.63], [6.28, 2.18, 52.01], [1.25, 2.19, 50.03], [3.77, 6.54, 48.38], [6.28, 2.18, 45.37], [1.24, 2.18, 43.72], [3.76, 6.54, 41.74], [6.28, 2.18, 40.12], [1.25, 2.18, 38.43], [3.76, 6.54, 36.74], [6.26, 2.17, 35.09], [1.28, 2.17, 33.15], [3.76, 6.54, 31.42], [2.51, 4.36, 62.25], [5.02, 4.37, 60.6], [3.77, 2.18, 58.64], [2.5, 4.36, 57.01], [5.02, 4.36, 55.32], [3.76, 2.19, 53.63], [2.51, 4.36, 52.01], [5.02, 4.37, 50.03], [3.77, 2.18, 48.38], [2.5, 4.36, 45.37], [5.01, 4.36, 43.72], [3.76, 2.18, 41.74], [2.5, 4.36, 40.12], [5.02, 4.36, 38.43], [3.76, 2.19, 36.74], [2.53, 4.34, 35.09], [4.99, 4.35, 33.15], [3.76, 2.18, 31.48], [-1.27, 6.54, 62.25], [1.24, 6.55, 60.6], [-0.01, 4.36, 58.64], [-1.27, 6.54, 57.01], [1.25, 6.54, 55.32], [-0.01, 4.36, 53.63], [-1.27, 6.54, 52.01], [1.25, 6.55, 50.03], [-0.01, 4.36, 48.38], [-1.27, 6.54, 45.37], [1.24, 6.54, 43.72], [-0.01, 4.36, 41.74], [-1.27, 6.54, 40.12], [1.25, 6.54, 38.43], [-0.01, 4.36, 36.74], [2.52, 0.02, 35.09], [5.02, 0.05, 33.16], [-0.01, 4.36, 31.44]], "largest_force_eV_per_A": 0.025}, "notes_on_the_results": {"warnings": ["The joined cell has next to no gap in r²SCAN, so the offsets depend on how the states there are filled."]}, "run_times": ["structure search with the learned potential PET-MAD and D3 (117 atoms): 139 s on 16 vCPUs (AMD EPYC).", "r²SCAN+rVV10 potentials and edges of a bulk crystal in our DFT code, 2 runs (9 to 14 atoms): 9 to 10 s each on 16 vCPUs (AMD EPYC).", "HSE06 band edges of a bulk crystal in our DFT code, 2 runs (9 to 14 atoms): 17 to 19 s each on 16 vCPUs (AMD EPYC).", "r²SCAN+rVV10 relaxation of a slab in our DFT code, 3 runs (54 to 117 atoms): 47 to 1,149 s each on 16 vCPUs (AMD EPYC, Intel Xeon).", "r²SCAN+rVV10 single point of a slab in our DFT code, 3 runs (54 to 117 atoms): 42 to 457 s each on 16 vCPUs (AMD EPYC, Intel Xeon)."]}